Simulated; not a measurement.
{"material": "Cm ScAl₃N₄(010) [wurtzite (11-20)] on Pm-3m KMgH₃(110)", "family": "junctions of semiconductors and insulators", "design": {"substrate": "KMgH3", "film": "ScAl3N4", "fit": 1}, "method": "One abrupt interface between two stoichiometric slabs in vacuum, at 0 K, with the film strained to the substrate. Indices are on the axes of each space group's standard setting. Each crystal was relaxed beforehand in r²SCAN+rVV10 in VASP. The learned potential PET-MAD ranked its faces and endings, and with D3 chose the arrangement, and but for magnetic metals and some other magnets set the film's thinning and inner displacements and each slab's far face, which DFT holds as they are. r²SCAN+rVV10 in our DFT code (PAW, 480 eV, dipole correction) relaxed up to 6 Å on each side of the interface, and the same atoms of each slab alone, for up to three pairs of endings. The values are those of the pair with the highest work of separation less the cost of its two cuts, which is the potential's less what the bare slabs gain in DFT. Band edges are those of the unstrained bulk crystals in HSE06, plus any spin–orbit shift from r²SCAN in VASP, lined up by the atoms' potentials in each slab's middle, and followed to the interface along any field there.", "check_against_measurements": {"summary": "The valence offsets were compared with published measurements on 103 pairs, whatever face was measured, and the conduction offsets on 40, many of them derived from measured gaps. They were 0.91 and 0.93 eV off (root mean square). Half of the valence offsets were within 0.38 eV, but 19 missed by over 1 eV, and the worst by 3.9 eV. Sorted afterwards, those with a face that is said to be made neutral by a partly filled plane, or with a warning of a field, did no better than predicting no change, and those with a gap of over 6 eV were about 1.2 eV off. The work and the dipole are unchecked. About a fifth of the library was added after this comparison: most of its magnets, ordered alloys and semimetals, every crystal of over 24 atoms, and those with Pr, Nd or a noble gas.", "properties": {"valence offset": {"bar": "missed, with a mean error in a change of 0.92 eV, against a bar of 0.35 and 1.76 for predicting no change", "least_change_taken_as_resolved": "0.95 eV"}, "conduction offset": {"bar": "missed, with a mean error in a change of 0.70 eV, against a bar of 0.35 and 1.42 for predicting no change", "least_change_taken_as_resolved": "0.95 eV"}}}, "warnings": ["ScAl₃N₄ is a small ordered cell, which stands for a crystal whose mixed atoms are usually disordered. Its gap and band edges may differ from a random one's by a few tenths of an eV.", "Nothing tests whether the two crystals would react, or whether this interface could be grown. Other faces, endings or oxygen contents can give very different values."], "caution": "Some of these results are doubtful; see the notes after them.", "substrate": {"formula": "KMgH3", "space_group": "Pm-3m", "lattice_lengths_A": [3.974, 3.974, 3.974], "face": "(110)", "cells_in_the_ending": 1, "outer_planes_before_relaxing": "H, KMgH at 1.4 Å, H₂ at 2.8 Å", "hse06_gap_eV": 3.62, "r2scan_rvv10_gap_without_spin_orbit_coupling_eV": 3.22, "spin_orbit_coupling_included": false, "bare_ionisation_energy_eV": 5.94, "bare_electron_affinity_eV": 2.33}, "film": {"formula": "ScAl3N4", "space_group": "Cm", "lattice_lengths_A": [11.554, 3.202, 5.592], "face": "(010)", "cells_in_the_ending": 1, "outer_planes_before_relaxing": "ScAl₃N₄, ScAl₃N₄ at 1.6 Å", "note": "The lattice lengths are the unstrained crystal's, and the bare levels the strained film's.", "hse06_gap_eV": 5.04, "r2scan_rvv10_gap_without_spin_orbit_coupling_eV": 4.23, "spin_orbit_coupling_included": false, "bare_ionisation_energy_eV": 6.03, "bare_electron_affinity_eV": 0.99}, "fit": "2 cells of ScAl₃N₄(010) on 5 of KMgH₃(110), with [001] along [1-10], in 111.6 Å² and 367 atoms; the film is strained by +0.5% and −1.8% in the plane and +0.6% along its normal", "values": {"valence_offset_eV": -0.57, "conduction_offset_eV": 0.86, "work_of_separation_J_per_m2": 1.54, "shortest_distance_across_A": 1.66, "interface_dipole_eV": -0.47, "alignment": "straddling (type I), with the lower conduction edge in KMgH₃ and the higher valence edge in KMgH₃"}, "standard_errors": {}, "definitions": {"valence_offset_eV": "The film's valence edge less the substrate's.", "conduction_offset_eV": "The film's conduction edge less the substrate's.", "work_of_separation_J_per_m2": "The energy to part the interface into two relaxed slabs, with the film still strained.", "shortest_distance_across_A": "The shortest distance between an atom of the substrate and one of the film.", "interface_dipole_eV": "How far joining raises the film's levels against the substrate's, from where a common vacuum level puts them."}, "search": ["the learned potential PET-MAD, with D3's dispersion, relaxed 32 placings, and has a work of separation of 1.65 J/m² for this one", "KMgH₃ ends, before relaxing and in one cell of its face, in H, KMgH at 1.4 Å, H₂ at 2.8 Å", "ScAl₃N₄ ends, before relaxing and in one cell of its face, in ScAl₃N₄, ScAl₃N₄ at 1.6 Å", "ScAl₃N₄'s indices are on its ordered cell's axes, and its (010) is the (11-20) face of its parent wurtzite"], "other_endings": [], "bonding": "shortest distance across 1.66 Å (Al–H, the film's atom first); contacts within 1.17 times their covalent radii and 0.7 Å of both atoms' shortest: Al–H 4.5 per nm² at 1.66–1.74 Å, Sc–H 1.8 per nm² at 1.98–2.05 Å, N–Mg 4.5 per nm² at 2.00–2.27 Å, N–K 3.6 per nm² at 2.80–2.89 Å", "structure": {"cell_A": [[0.0, 5.619, 0.0], [-19.868, 0.0, 0.0], [0.0, 0.0, 51.84]], "symbols": "H K Mg H H H K Mg H H H K Mg H H H K Mg H H H K Mg H H H K Mg H H H K Mg H H H K Mg H H H K Mg H H H K Mg H H H K Mg H H H K Mg H H H K Mg H H H K Mg H H H K Mg H H H K Mg H H H K Mg H H H K Mg H H H K Mg H H H K Mg H H H K Mg H H H K Mg H H H K Mg H H H K Mg H H H K Mg H H H K Mg H H H K Mg H H H K Mg H H H K Mg H H H K Mg H H H K Mg H H H K Mg H H H K Mg H H H K Mg H H H K Mg H H Sc Al Al Al N N N N Sc Al Al Al N N N N Sc Al Al Al N N N N Sc Al Al Al N N N N Sc Al Al Al N N N N Sc Al Al Al N N N N Sc Al Al Al N N N N Sc Al Al Al N N N N Sc Al Al Al N N N N Sc Al Al Al N N N N Sc Al Al Al N N N N Sc Al Al Al N N N N Sc Al Al Al N N N N Sc Al Al Al N N N N Sc Al Al Al N N N N Sc Al Al Al N N N N Sc Al Al Al N N N N Sc Al Al Al N N N N Sc Al Al Al N N N N Sc Al Al Al N N N N Sc Al Al Al N N N N Sc Al Al Al N N N N Sc Al Al Al N N N N Sc Al Al Al N N N N", "substrate_atoms": 175, "positions_from_the_learned_potential_A": [[-13.91, 4.11, 6.71], [-15.9, 5.52, 7.74], [-13.91, 2.91, 8.08], [-15.9, 2.63, 8.06], [-13.91, 1.32, 9.25], [-13.91, 4.16, 9.49], [-15.9, 2.78, 10.79], [-13.91, 5.61, 10.75], [-15.9, 0.01, 10.77], [-13.91, 4.21, 12.17], [-13.91, 1.4, 12.17], [-15.89, 0.0, 13.57], [-13.91, 2.81, 13.57], [-15.89, 2.81, 13.57], [-13.91, 1.4, 14.98], [-13.91, 4.21, 14.98], [-15.89, 2.81, 16.38], [-13.91, 0.0, 16.38], [-15.89, 0.0, 16.38], [-13.91, 4.21, 17.79], [-13.91, 1.4, 17.79], [-15.89, 0.0, 19.19], [-13.91, 2.81, 19.19], [-15.89, 2.81, 19.19], [-13.9, 1.4, 20.53], [-13.91, 4.2, 20.63], [-15.86, 2.82, 22.06], [-13.88, 0.05, 21.95], [-15.89, 0.03, 21.92], [-13.89, 4.33, 23.62], [-13.89, 1.42, 23.25], [-15.82, 0.05, 24.49], [-14.2, 3.3, 25.43], [-15.83, 2.78, 24.66], [-14.29, 1.52, 25.99], [-9.94, 4.11, 6.71], [-11.92, 5.52, 7.74], [-9.93, 2.91, 8.08], [-11.92, 2.63, 8.06], [-9.94, 1.32, 9.25], [-9.94, 4.16, 9.49], [-11.92, 2.78, 10.79], [-9.93, 5.61, 10.75], [-11.92, 0.01, 10.77], [-9.93, 4.21, 12.17], [-9.93, 1.4, 12.17], [-11.92, 0.0, 13.57], [-9.93, 2.81, 13.57], [-11.92, 2.81, 13.57], [-9.93, 1.4, 14.98], [-9.93, 4.21, 14.98], [-11.92, 2.81, 16.38], [-9.93, 0.0, 16.38], [-11.92, 0.0, 16.38], [-9.93, 4.21, 17.79], [-9.93, 1.4, 17.79], [-11.92, 0.0, 19.19], [-9.93, 2.81, 19.19], [-11.92, 2.81, 19.19], [-9.95, 1.39, 20.53], [-9.94, 4.19, 20.65], [-11.94, 2.86, 22.12], [-9.98, 0.05, 21.92], [-11.92, 5.6, 21.94], [-10.08, 4.22, 23.73], [-9.96, 1.37, 23.26], [-11.95, 0.54, 24.63], [-9.63, 3.19, 25.36], [-12.19, 3.41, 25.42], [-9.87, 1.46, 25.97], [-5.96, 4.11, 6.71], [-7.95, 5.52, 7.74], [-5.96, 2.91, 8.08], [-7.95, 2.63, 8.06], [-5.96, 1.32, 9.25], [-5.96, 4.16, 9.49], [-7.95, 2.78, 10.79], [-5.96, 5.61, 10.75], [-7.95, 0.01, 10.77], [-5.96, 4.21, 12.17], [-5.96, 1.4, 12.17], [-7.95, 0.0, 13.57], [-5.96, 2.81, 13.57], [-7.95, 2.81, 13.57], [-5.96, 1.4, 14.98], [-5.96, 4.21, 14.98], [-7.95, 2.81, 16.38], [-5.96, 0.0, 16.38], [-7.95, 0.0, 16.38], [-5.96, 4.21, 17.79], [-5.96, 1.4, 17.79], [-7.95, 0.0, 19.19], [-5.96, 2.81, 19.19], [-7.95, 2.81, 19.19], [-5.96, 1.43, 20.65], [-5.94, 4.23, 20.52], [-7.96, 2.78, 22.06], [-5.96, 5.57, 21.96], [-7.97, 5.6, 21.91], [-6.0, 4.18, 23.21], [-5.97, 1.26, 23.68], [-8.0, 5.45, 24.45], [-6.47, 2.1, 25.47], [-8.03, 2.7, 24.62], [-6.56, 3.88, 25.97], [-1.99, 4.11, 6.71], [-3.98, 5.52, 7.74], [-1.99, 2.91, 8.08], [-3.98, 2.63, 8.06], [-1.99, 1.32, 9.25], [-1.99, 4.16, 9.49], [-3.98, 2.78, 10.79], [-1.99, 5.61, 10.75], [-3.98, 0.01, 10.77], [-1.99, 4.21, 12.17], [-1.99, 1.4, 12.17], [-3.97, 0.0, 13.57], [-1.99, 2.81, 13.57], [-3.97, 2.81, 13.57], [-1.99, 1.4, 14.98], [-1.99, 4.21, 14.98], [-3.97, 2.81, 16.38], [-1.99, 0.0, 16.38], [-3.97, 0.0, 16.38], [-1.99, 4.21, 17.79], [-1.99, 1.4, 17.79], [-3.97, 0.0, 19.19], [-1.99, 2.81, 19.19], [-3.97, 2.81, 19.19], [-1.98, 1.44, 20.69], [-1.98, 4.24, 20.5], [-3.99, 2.77, 22.07], [-1.97, 5.53, 21.96], [-3.96, 0.04, 22.0], [-1.96, 4.13, 23.15], [-1.9, 1.19, 23.9], [-4.12, 5.0, 24.68], [-1.71, 2.0, 25.57], [-4.61, 1.8, 26.0], [-2.02, 3.76, 25.52], [-17.88, 4.11, 6.71], [-0.0, 5.52, 7.74], [-17.88, 2.91, 8.08], [-0.0, 2.63, 8.06], [-17.88, 1.32, 9.25], [-17.88, 4.16, 9.49], [-0.0, 2.78, 10.79], [-17.88, 5.61, 10.75], [-0.0, 0.01, 10.77], [-17.88, 4.21, 12.17], [-17.88, 1.4, 12.17], [0.0, 0.0, 13.57], [-17.88, 2.81, 13.57], [0.0, 2.81, 13.57], [-17.88, 1.4, 14.98], [-17.88, 4.21, 14.98], [0.0, 2.81, 16.38], [-17.88, 0.0, 16.38], [0.0, 0.0, 16.38], [-17.88, 4.21, 17.79], [-17.88, 1.4, 17.79], [0.0, 0.0, 19.19], [-17.88, 2.81, 19.19], [0.0, 2.81, 19.19], [-17.89, 1.43, 20.64], [-17.9, 4.23, 20.53], [-19.84, 2.78, 22.03], [-17.87, 5.58, 21.94], [-19.85, 0.03, 21.98], [-17.81, 4.21, 23.24], [-17.94, 1.36, 23.68], [-19.69, 5.0, 24.62], [-17.47, 2.27, 25.37], [-19.63, 1.78, 25.9], [-17.37, 4.0, 26.02], [-16.71, 1.8, 45.13], [-18.92, 3.59, 44.54], [-1.59, 2.1, 44.68], [-14.08, 3.5, 44.65], [-17.16, 3.75, 44.84], [-19.65, 1.94, 44.77], [-12.33, 3.65, 45.06], [-14.77, 1.85, 44.78], [-11.74, 4.72, 43.44], [-14.13, 0.96, 43.3], [-16.57, 4.68, 43.34], [-19.09, 0.91, 43.3], [-12.22, 1.1, 43.3], [-14.62, 4.69, 43.29], [-17.23, 0.81, 43.42], [-19.59, 4.7, 43.25], [-16.67, 1.87, 41.75], [-19.03, 3.79, 41.65], [-1.68, 1.93, 41.69], [-14.13, 3.73, 41.66], [-17.13, 3.88, 41.69], [-19.58, 1.91, 41.69], [-12.25, 3.67, 41.76], [-14.59, 1.87, 41.67], [-11.68, 4.7, 40.1], [-14.05, 0.99, 40.1], [-16.57, 4.74, 40.1], [-19.1, 0.94, 40.1], [-12.14, 1.08, 40.1], [-14.62, 4.74, 40.1], [-17.24, 0.84, 40.1], [-19.54, 4.69, 40.1], [-16.65, 1.89, 38.49], [-19.01, 3.8, 38.49], [-1.67, 1.93, 38.49], [-14.13, 3.75, 38.48], [-17.11, 3.89, 38.49], [-19.59, 1.93, 38.48], [-12.27, 3.65, 38.49], [-14.57, 1.88, 38.49], [-11.68, 4.7, 36.88], [-14.05, 0.99, 36.87], [-16.57, 4.74, 36.88], [-19.1, 0.94, 36.87], [-12.14, 1.08, 36.88], [-14.62, 4.74, 36.87], [-17.24, 0.84, 36.88], [-19.54, 4.69, 36.87], [-16.65, 1.89, 35.26], [-19.01, 3.8, 35.26], [-1.67, 1.93, 35.26], [-14.13, 3.75, 35.26], [-17.11, 3.89, 35.26], [-19.59, 1.93, 35.26], [-12.27, 3.65, 35.26], [-14.57, 1.88, 35.26], [-11.68, 4.7, 33.65], [-14.05, 0.99, 33.65], [-16.57, 4.74, 33.65], [-19.1, 0.94, 33.65], [-12.14, 1.08, 33.65], [-14.62, 4.74, 33.65], [-17.24, 0.84, 33.65], [-19.54, 4.69, 33.65], [-16.65, 1.89, 32.03], [-19.01, 3.81, 32.07], [-1.67, 1.94, 32.06], [-14.12, 3.73, 32.05], [-17.11, 3.9, 32.04], [-19.58, 1.93, 32.06], [-12.25, 3.65, 32.02], [-14.59, 1.87, 32.06], [-11.72, 4.64, 30.36], [-14.06, 0.96, 30.47], [-16.57, 4.74, 30.44], [-19.08, 0.95, 30.48], [-12.16, 1.03, 30.5], [-14.61, 4.69, 30.41], [-17.22, 0.87, 30.37], [-19.54, 4.72, 30.51], [-16.72, 1.91, 28.7], [-19.09, 3.86, 28.87], [-1.66, 1.95, 28.89], [-14.17, 3.64, 28.81], [-17.18, 3.93, 28.84], [-19.58, 1.97, 28.89], [-12.3, 3.48, 28.76], [-14.66, 1.8, 28.86], [-11.72, 4.45, 27.14], [-14.0, 0.75, 27.44], [-16.64, 4.8, 27.3], [-19.14, 0.88, 27.4], [-12.18, 0.7, 27.48], [-14.72, 4.6, 27.18], [-17.31, 0.92, 26.94], [-19.75, 4.8, 27.42], [-6.78, 1.8, 45.13], [-8.99, 3.59, 44.54], [-11.52, 2.1, 44.68], [-4.14, 3.5, 44.65], [-7.23, 3.75, 44.84], [-9.72, 1.94, 44.77], [-2.4, 3.65, 45.06], [-4.84, 1.85, 44.78], [-1.81, 4.72, 43.44], [-4.19, 0.96, 43.3], [-6.63, 4.68, 43.34], [-9.16, 0.91, 43.3], [-2.29, 1.1, 43.3], [-4.68, 4.69, 43.29], [-7.3, 0.81, 43.42], [-9.66, 4.7, 43.25], [-6.73, 1.87, 41.75], [-9.09, 3.79, 41.65], [-11.61, 1.93, 41.69], [-4.19, 3.73, 41.66], [-7.19, 3.88, 41.69], [-9.65, 1.91, 41.69], [-2.32, 3.67, 41.76], [-4.66, 1.87, 41.67], [-1.75, 4.7, 40.1], [-4.11, 0.99, 40.1], [-6.64, 4.74, 40.1], [-9.17, 0.94, 40.1], [-2.21, 1.08, 40.1], [-4.69, 4.74, 40.1], [-7.31, 0.84, 40.1], [-9.6, 4.69, 40.1], [-6.71, 1.89, 38.49], [-9.08, 3.8, 38.49], [-11.61, 1.93, 38.49], [-4.2, 3.75, 38.48], [-7.18, 3.89, 38.49], [-9.65, 1.93, 38.48], [-2.34, 3.65, 38.49], [-4.64, 1.88, 38.49], [-1.75, 4.7, 36.88], [-4.11, 0.99, 36.87], [-6.64, 4.74, 36.88], [-9.17, 0.94, 36.87], [-2.21, 1.08, 36.88], [-4.69, 4.74, 36.87], [-7.31, 0.84, 36.88], [-9.6, 4.69, 36.87], [-6.71, 1.89, 35.26], [-9.08, 3.8, 35.26], [-11.61, 1.93, 35.26], [-4.2, 3.75, 35.26], [-7.18, 3.89, 35.26], [-9.65, 1.93, 35.26], [-2.34, 3.65, 35.26], [-4.64, 1.88, 35.26], [-1.75, 4.7, 33.65], [-4.11, 0.99, 33.65], [-6.64, 4.74, 33.65], [-9.17, 0.94, 33.65], [-2.21, 1.08, 33.65], [-4.69, 4.74, 33.65], [-7.31, 0.84, 33.65], [-9.6, 4.69, 33.65], [-6.74, 1.89, 32.03], [-9.1, 3.79, 32.04], [-11.6, 1.91, 32.05], [-4.2, 3.76, 32.08], [-7.21, 3.9, 32.04], [-9.64, 1.9, 32.03], [-2.34, 3.65, 32.05], [-4.67, 1.91, 32.09], [-1.74, 4.73, 30.47], [-4.15, 1.02, 30.51], [-6.65, 4.73, 30.45], [-9.16, 0.88, 30.44], [-2.24, 1.1, 30.47], [-4.7, 4.77, 30.52], [-7.3, 0.84, 30.38], [-9.63, 4.64, 30.39], [-6.78, 1.88, 28.73], [-9.1, 3.72, 28.77], [-11.59, 1.76, 28.85], [-4.19, 3.82, 28.93], [-7.2, 3.91, 28.81], [-9.61, 1.81, 28.8], [-2.33, 3.67, 28.87], [-4.71, 1.99, 28.95], [-1.88, 4.72, 27.24], [-4.09, 1.05, 27.48], [-6.44, 4.81, 27.34], [-9.15, 0.7, 27.28], [-2.25, 1.14, 27.29], [-4.59, 4.91, 27.46], [-7.28, 0.84, 26.95], [-9.64, 4.49, 27.11]], "relaxed_positions_A": [[-13.91, 4.11, 6.71], [-15.9, 5.52, 7.74], [-13.91, 2.91, 8.08], [-15.9, 2.63, 8.06], [-13.91, 1.32, 9.25], [-13.91, 4.16, 9.49], [-15.9, 2.78, 10.79], [-13.91, 5.61, 10.75], [-15.9, 0.01, 10.77], [-13.91, 4.21, 12.17], [-13.91, 1.4, 12.17], [-15.89, 0.0, 13.57], [-13.91, 2.81, 13.57], [-15.89, 2.81, 13.57], [-13.91, 1.4, 14.98], [-13.91, 4.21, 14.98], [-15.89, 2.81, 16.38], [-13.91, 0.0, 16.38], [-15.89, 0.0, 16.38], [-13.91, 4.21, 17.79], [-13.91, 1.4, 17.79], [-15.89, 0.0, 19.19], [-13.91, 2.81, 19.19], [-15.89, 2.81, 19.19], [-13.9, 1.39, 20.52], [-13.91, 4.2, 20.64], [-15.86, 2.83, 22.07], [-13.89, 0.06, 21.96], [-15.89, 0.03, 21.93], [-13.89, 4.35, 23.66], [-13.89, 1.45, 23.26], [-15.83, 0.04, 24.51], [-14.2, 3.29, 25.41], [-15.83, 2.76, 24.66], [-14.28, 1.52, 26.02], [-9.94, 4.11, 6.71], [-11.92, 5.52, 7.74], [-9.93, 2.91, 8.08], [-11.92, 2.63, 8.06], [-9.94, 1.32, 9.25], [-9.94, 4.16, 9.49], [-11.92, 2.78, 10.79], [-9.93, 5.61, 10.75], [-11.92, 0.01, 10.77], [-9.93, 4.21, 12.17], [-9.93, 1.4, 12.17], [-11.92, 0.0, 13.57], [-9.93, 2.81, 13.57], [-11.92, 2.81, 13.57], [-9.93, 1.4, 14.98], [-9.93, 4.21, 14.98], [-11.92, 2.81, 16.38], [-9.93, 0.0, 16.38], [-11.92, 0.0, 16.38], [-9.93, 4.21, 17.79], [-9.93, 1.4, 17.79], [-11.92, 0.0, 19.19], [-9.93, 2.81, 19.19], [-11.92, 2.81, 19.19], [-9.95, 1.39, 20.52], [-9.95, 4.19, 20.65], [-11.94, 2.87, 22.09], [-9.98, 0.05, 21.94], [-11.93, 5.6, 21.95], [-10.1, 4.23, 23.74], [-9.98, 1.38, 23.28], [-11.96, 0.57, 24.65], [-9.65, 3.18, 25.37], [-12.17, 3.39, 25.45], [-9.87, 1.44, 25.98], [-5.96, 4.11, 6.71], [-7.95, 5.52, 7.74], [-5.96, 2.91, 8.08], [-7.95, 2.63, 8.06], [-5.96, 1.32, 9.25], [-5.96, 4.16, 9.49], [-7.95, 2.78, 10.79], [-5.96, 5.61, 10.75], [-7.95, 0.01, 10.77], [-5.96, 4.21, 12.17], [-5.96, 1.4, 12.17], [-7.95, 0.0, 13.57], [-5.96, 2.81, 13.57], [-7.95, 2.81, 13.57], [-5.96, 1.4, 14.98], [-5.96, 4.21, 14.98], [-7.95, 2.81, 16.38], [-5.96, 0.0, 16.38], [-7.95, 0.0, 16.38], [-5.96, 4.21, 17.79], [-5.96, 1.4, 17.79], [-7.95, 0.0, 19.19], [-5.96, 2.81, 19.19], [-7.95, 2.81, 19.19], [-5.96, 1.43, 20.66], [-5.93, 4.24, 20.52], [-7.97, 2.78, 22.07], [-5.96, 5.56, 21.97], [-7.98, 5.6, 21.92], [-6.0, 4.16, 23.22], [-5.97, 1.25, 23.72], [-8.02, 5.45, 24.47], [-6.47, 2.1, 25.49], [-8.04, 2.7, 24.64], [-6.56, 3.89, 25.99], [-1.99, 4.11, 6.71], [-3.98, 5.52, 7.74], [-1.99, 2.91, 8.08], [-3.98, 2.63, 8.06], [-1.99, 1.32, 9.25], [-1.99, 4.16, 9.49], [-3.98, 2.78, 10.79], [-1.99, 5.61, 10.75], [-3.98, 0.01, 10.77], [-1.99, 4.21, 12.17], [-1.99, 1.4, 12.17], [-3.97, 0.0, 13.57], [-1.99, 2.81, 13.57], [-3.97, 2.81, 13.57], [-1.99, 1.4, 14.98], [-1.99, 4.21, 14.98], [-3.97, 2.81, 16.38], [-1.99, 0.0, 16.38], [-3.97, 0.0, 16.38], [-1.99, 4.21, 17.79], [-1.99, 1.4, 17.79], [-3.97, 0.0, 19.19], [-1.99, 2.81, 19.19], [-3.97, 2.81, 19.19], [-1.98, 1.43, 20.7], [-1.98, 4.25, 20.49], [-4.0, 2.76, 22.06], [-1.98, 5.52, 21.97], [-3.96, 0.04, 22.01], [-1.96, 4.11, 23.16], [-1.92, 1.15, 23.93], [-4.13, 4.99, 24.69], [-1.73, 2.0, 25.59], [-4.59, 1.82, 26.03], [-2.02, 3.76, 25.54], [-17.88, 4.11, 6.71], [-0.0, 5.52, 7.74], [-17.88, 2.91, 8.08], [-0.0, 2.63, 8.06], [-17.88, 1.32, 9.25], [-17.88, 4.16, 9.49], [-0.0, 2.78, 10.79], [-17.88, 5.61, 10.75], [-0.0, 0.01, 10.77], [-17.88, 4.21, 12.17], [-17.88, 1.4, 12.17], [0.0, 0.0, 13.57], [-17.88, 2.81, 13.57], [0.0, 2.81, 13.57], [-17.88, 1.4, 14.98], [-17.88, 4.21, 14.98], [0.0, 2.81, 16.38], [-17.88, 0.0, 16.38], [0.0, 0.0, 16.38], [-17.88, 4.21, 17.79], [-17.88, 1.4, 17.79], [0.0, 0.0, 19.19], [-17.88, 2.81, 19.19], [0.0, 2.81, 19.19], [-17.88, 1.43, 20.65], [-17.9, 4.24, 20.52], [-19.84, 2.77, 22.01], [-17.88, 5.58, 21.95], [-19.86, 0.03, 21.98], [-17.82, 4.2, 23.25], [-17.96, 1.35, 23.69], [-19.68, 4.99, 24.64], [-17.48, 2.26, 25.38], [-19.63, 1.79, 25.92], [-17.38, 3.98, 26.05], [-16.7, 1.81, 45.16], [-18.92, 3.6, 44.58], [-1.58, 2.11, 44.72], [-14.07, 3.5, 44.69], [-17.15, 3.75, 44.87], [-19.64, 1.95, 44.81], [-12.32, 3.66, 45.09], [-14.76, 1.86, 44.81], [-11.73, 4.72, 43.48], [-14.12, 0.97, 43.34], [-16.56, 4.69, 43.37], [-19.08, 0.92, 43.33], [-12.21, 1.1, 43.34], [-14.61, 4.7, 43.32], [-17.22, 0.82, 43.45], [-19.59, 4.71, 43.28], [-16.66, 1.87, 41.79], [-19.02, 3.8, 41.69], [-1.67, 1.94, 41.73], [-14.12, 3.74, 41.7], [-17.12, 3.89, 41.73], [-19.58, 1.92, 41.73], [-12.25, 3.68, 41.79], [-14.59, 1.88, 41.71], [-11.67, 4.7, 40.13], [-14.04, 1.0, 40.13], [-16.57, 4.75, 40.13], [-19.09, 0.95, 40.13], [-12.14, 1.09, 40.13], [-14.61, 4.74, 40.13], [-17.23, 0.85, 40.13], [-19.53, 4.7, 40.13], [-16.64, 1.89, 38.52], [-19.01, 3.81, 38.52], [-1.67, 1.94, 38.52], [-14.12, 3.76, 38.52], [-17.1, 3.9, 38.52], [-19.58, 1.93, 38.52], [-12.27, 3.66, 38.52], [-14.56, 1.89, 38.52], [-11.67, 4.7, 36.91], [-14.04, 1.0, 36.91], [-16.57, 4.75, 36.91], [-19.09, 0.95, 36.91], [-12.14, 1.09, 36.91], [-14.61, 4.74, 36.91], [-17.23, 0.85, 36.91], [-19.53, 4.7, 36.91], [-16.64, 1.89, 35.3], [-19.01, 3.81, 35.3], [-1.67, 1.94, 35.3], [-14.12, 3.76, 35.3], [-17.1, 3.9, 35.3], [-19.58, 1.93, 35.3], [-12.27, 3.66, 35.3], [-14.56, 1.89, 35.3], [-11.67, 4.7, 33.69], [-14.04, 1.0, 33.69], [-16.57, 4.75, 33.69], [-19.09, 0.95, 33.69], [-12.14, 1.09, 33.69], [-14.61, 4.74, 33.69], [-17.23, 0.85, 33.69], [-19.53, 4.7, 33.69], [-16.66, 1.89, 32.05], [-19.0, 3.82, 32.1], [-1.65, 1.94, 32.09], [-14.11, 3.74, 32.08], [-17.1, 3.91, 32.07], [-19.56, 1.94, 32.09], [-12.24, 3.65, 32.06], [-14.59, 1.88, 32.09], [-11.73, 4.64, 30.37], [-14.06, 0.97, 30.5], [-16.56, 4.74, 30.47], [-19.07, 0.95, 30.5], [-12.16, 1.04, 30.54], [-14.6, 4.69, 30.44], [-17.21, 0.87, 30.39], [-19.54, 4.73, 30.54], [-16.72, 1.91, 28.72], [-19.09, 3.86, 28.9], [-1.64, 1.95, 28.91], [-14.16, 3.64, 28.83], [-17.17, 3.93, 28.87], [-19.56, 1.97, 28.92], [-12.29, 3.46, 28.79], [-14.66, 1.8, 28.89], [-11.72, 4.43, 27.16], [-13.99, 0.74, 27.47], [-16.64, 4.8, 27.32], [-19.14, 0.88, 27.42], [-12.17, 0.68, 27.53], [-14.72, 4.6, 27.2], [-17.3, 0.91, 26.97], [-19.77, 4.8, 27.47], [-6.77, 1.81, 45.16], [-8.98, 3.6, 44.58], [-11.51, 2.11, 44.72], [-4.14, 3.5, 44.69], [-7.22, 3.75, 44.87], [-9.71, 1.95, 44.81], [-2.39, 3.66, 45.09], [-4.83, 1.86, 44.81], [-1.8, 4.72, 43.48], [-4.18, 0.97, 43.34], [-6.63, 4.69, 43.37], [-9.15, 0.92, 43.33], [-2.28, 1.1, 43.34], [-4.67, 4.7, 43.32], [-7.29, 0.82, 43.45], [-9.65, 4.71, 43.28], [-6.72, 1.87, 41.79], [-9.08, 3.8, 41.69], [-11.6, 1.94, 41.73], [-4.18, 3.74, 41.7], [-7.18, 3.89, 41.73], [-9.64, 1.92, 41.73], [-2.31, 3.68, 41.79], [-4.65, 1.88, 41.71], [-1.74, 4.7, 40.13], [-4.11, 1.0, 40.13], [-6.63, 4.75, 40.13], [-9.16, 0.95, 40.13], [-2.2, 1.09, 40.13], [-4.68, 4.74, 40.13], [-7.3, 0.85, 40.13], [-9.6, 4.7, 40.13], [-6.71, 1.89, 38.52], [-9.07, 3.81, 38.52], [-11.6, 1.94, 38.52], [-4.19, 3.76, 38.52], [-7.17, 3.9, 38.52], [-9.65, 1.93, 38.52], [-2.33, 3.66, 38.52], [-4.63, 1.89, 38.52], [-1.74, 4.7, 36.91], [-4.11, 1.0, 36.91], [-6.63, 4.75, 36.91], [-9.16, 0.95, 36.91], [-2.2, 1.09, 36.91], [-4.68, 4.74, 36.91], [-7.3, 0.85, 36.91], [-9.6, 4.7, 36.91], [-6.71, 1.89, 35.3], [-9.07, 3.81, 35.3], [-11.6, 1.94, 35.3], [-4.19, 3.76, 35.3], [-7.17, 3.9, 35.3], [-9.65, 1.93, 35.3], [-2.33, 3.66, 35.3], [-4.63, 1.89, 35.3], [-1.74, 4.7, 33.69], [-4.11, 1.0, 33.69], [-6.63, 4.75, 33.69], [-9.16, 0.95, 33.69], [-2.2, 1.09, 33.69], [-4.68, 4.74, 33.69], [-7.3, 0.85, 33.69], [-9.6, 4.7, 33.69], [-6.74, 1.89, 32.05], [-9.1, 3.8, 32.06], [-11.58, 1.91, 32.09], [-4.19, 3.77, 32.11], [-7.21, 3.91, 32.08], [-9.63, 1.9, 32.06], [-2.32, 3.66, 32.08], [-4.67, 1.92, 32.12], [-1.74, 4.74, 30.49], [-4.14, 1.03, 30.53], [-6.63, 4.74, 30.48], [-9.15, 0.88, 30.47], [-2.24, 1.12, 30.5], [-4.69, 4.78, 30.55], [-7.28, 0.85, 30.41], [-9.64, 4.64, 30.42], [-6.78, 1.89, 28.74], [-9.09, 3.72, 28.8], [-11.57, 1.75, 28.89], [-4.19, 3.82, 28.96], [-7.2, 3.91, 28.84], [-9.6, 1.81, 28.83], [-2.33, 3.66, 28.9], [-4.72, 2.0, 28.98], [-1.89, 4.72, 27.26], [-4.08, 1.06, 27.51], [-6.43, 4.82, 27.37], [-9.14, 0.69, 27.31], [-2.24, 1.14, 27.32], [-4.58, 4.92, 27.5], [-7.28, 0.84, 26.98], [-9.65, 4.49, 27.14]], "largest_force_eV_per_A": 0.053}, "notes_on_the_results": {"known_limit": "An outer plane is only partly filled on KMgH₃(110) (which keeps H of a plane of H₂). Such a face's bare levels may be far from a real surface's, and so may the line-up where the crystals hardly bond. The comparison with measurements didn't count these among its partly filled polar planes. The crystals have begun to react or mix, which the values include, where atoms have lost at least half of their shortest bonds to their own crystal and are bonded to the other: 1 H of KMgH₃ (from Mg to Al). Our DFT code often warns that a k-mesh, which is shifted off Γ, lacks the crystal's symmetry. For 107 bulk crystals with that warning, the HSE06 gaps were within 0.1 eV of VASP's. Its effect on the slabs is untested.", "warnings": ["The joined cell has rearranged, moving an atom of H in KMgH₃ by 2.8 Å, and another search could end elsewhere.", "Alone, the slab of KMgH₃ has rearranged, moving an atom of H by 2.8 Å, much as in the joined cell. Its bare levels are that slab's, and the work is measured against it."]}, "run_times": ["structure search with the learned potential PET-MAD and D3 (367 atoms): 1,330 s on 16 vCPUs (AMD EPYC).", "r²SCAN+rVV10 potentials and edges of a bulk crystal in our DFT code, 2 runs (5 to 8 atoms): 4 to 7 s each on 16 vCPUs (AMD EPYC).", "HSE06 band edges of a bulk crystal in our DFT code, 2 runs (5 to 8 atoms): 4 to 8 s each on 16 vCPUs (AMD EPYC, Intel Xeon).", "r²SCAN+rVV10 relaxation of a slab in our DFT code, 3 runs (175 to 367 atoms): 71 to 1,148 s each on 16 vCPUs (AMD EPYC).", "r²SCAN+rVV10 single point of a slab in our DFT code, 3 runs (175 to 367 atoms): 89 to 778 s each on 16 vCPUs (AMD EPYC, Intel Xeon)."]}